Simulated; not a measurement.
{"formula": "Fr5TlBr6", "space_group": "C2/m", "property": "orbital make-up of the electronic states", "method": {"name": "r²SCAN+rVV10, with Löwdin's projections of the states", "program": "our DFT code", "known_error": "In our tests on 61 crystals, our DFT code and VASP agreed within 0.05 eV on a centre and 1 point on a share nine times in ten, but another choice of orbitals often changes a share by 10 to 60% of itself, and typically moves a centre by 0.1 eV, or by 0.3 for an early metal's d and 0.7 for a metal's p."}, "notes": ["Our DFT code projects the states on free atoms' orbitals, made orthogonal by Löwdin's method, and our own script averages over energy, so counts and shares are approximate.", "A shell's centre is the mean energy of the middle 80% of its filled states, over all its element's atoms, and its marks are the means around their 10% and 90% points. Its count includes its share of the bonds, so a formally empty shell has one too.", "Energies are from the valence-band top, and states are counted down to −17 eV. A shell may have gaps between its marks, so its centre is a mean and needn't be a level. Weight in a distant band can pull a mark far out, and the centre too.", "The shares of the highest filled and the lowest empty state are means over any states that are degenerate with them. Those within 0.3 eV can differ, since a flatter band nearby can outweigh that state.", "These states are calculated without spin–orbit coupling, which would split Br 4p and Tl 6p.", "The remaining notes are on the crystal's structure and ground state.", "Nearly all the compounds of Fr from which the hull is built are copies of like elements' compounds, so a missing competing phase is likelier than usual.", "Without spin–orbit coupling, the gap in r²SCAN+rVV10 of a halide of Tl or Pb is typically about 10% too narrow."], "caution": "Some of these results are doubtful; see the notes after them.", "values": {"filled_shells": {"Tl 6s": {"electrons_per_atom": 2.0, "centre_eV": -3.21, "lower_mark_eV": -3.8, "upper_mark_eV": 0.0}, "Tl 6p": {"electrons_per_atom": 0.8, "centre_eV": null, "lower_mark_eV": null, "upper_mark_eV": -1.0}, "Br 4p": {"electrons_per_atom": 5.7, "centre_eV": -0.84, "lower_mark_eV": -1.5, "upper_mark_eV": -0.5}}, "shares_within_0.3_eV_of_the_valence_band_top_percent": {"Br 4p": 75, "Tl 6s": 21, "the rest": 4}, "shares_within_0.3_eV_of_the_conduction_band_bottom_percent": {"Tl 6p": 20, "Br 4p": 6, "Tl 6s": 2, "the rest": 73}, "shares_of_the_highest_filled_state_percent": {"Br 4p": 76, "Tl 6s": 21, "the rest": 3}, "shares_of_the_lowest_empty_state_percent": {"Tl 6s": 4, "Br 4p": 4, "the rest": 92}}, "structure": {"cell": {"a": 8.871, "b": 15.328, "c": 8.846, "beta": 109.53}, "sites": [["Fr", "2a", 0, 0, 0], ["Fr", "4g", 0, 0.3272, 0], ["Fr", "4h", 0, 0.1645, 0.5], ["Tl", "2d", 0, 0.5, 0.5], ["Br", "4i", 0.2697, 0, 0.7443], ["Br", "8j", 0.2343, 0.3434, 0.7359]], "relaxed_in": "r²SCAN+rVV10", "starting_structure": "a guess, made by putting other elements into another crystal's structure, with its cell estimated from like compounds, by learned potentials and a fit to DFT's volumes"}, "ground_state": {"method": "r²SCAN+rVV10", "program": "our DFT code", "energy_above_hull_meV_per_atom": 60, "magnetic_order": "none"}, "notes_on_the_results": {"notes": ["Part of Tl 6p lies far down, among the s bands, which pull its lower mark down to −13.1 eV, and can pull its centre too, which comes out at −2.80 eV, so neither is given as a value.", "The rest of the states lies in shells that aren't named, such as most elements' outer s, or in no orbital, as between the atoms. At the conduction-band bottom it is so large that the named shells are a poor description. Most metals' empty p shells aren't projected on, so their neighbours' counts and shares take in part of that weight."]}, "run_times": {"this_property": ["Our DFT code, r²SCAN+rVV10 single point with density of states (12 atoms, 48 k-points, 448-point k-mesh for the density of states): 1.8 min on 16 vCPUs (Intel Xeon)."]}}